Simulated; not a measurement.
{"formula": "Ca4AsAt5", "space_group": "C2/m", "property": "relaxed structure and formation energy", "method": {"name": "r²SCAN+rVV10", "program": "our DFT code", "known_error": "On compounds with a large volume per atom in our tests, it missed measured formation enthalpies by 0.06 eV per atom and volumes by 1.7% on average."}, "notes": ["A learned potential took the relaxation's first steps, and DFT finished it. No distortion of lower symmetry was looked for, except any that an order of spins or orbitals brings, so the crystal may be unstable against one.", "The values with spin–orbit coupling rest on a further run, with no atom moved. All the others leave it out. In our tests on six compounds, our DFT code and VASP differed by 0.01 eV per atom on average in the coupling's effect on the formation energy.", "The hull is built from a list of measured and predicted phases of these elements, in the same method. Most of those were relaxed by a learned potential and then loosely by DFT, which in a few left the potential's cell as it was.", "A label such as Ca1 counts that element's sites, in the structure's order.", "Our list of phases has no other structure of this formula, so none was compared.", "Nearly all the compounds of At from which the hull is built are copies of like elements' compounds, so a missing competing phase is likelier than usual.", "Spin–orbit coupling, left out unless a result names it, is strong in At. In our r²SCAN tests it raised four astatides' formation energies by 0.2 eV per At atom, lowered KAtF₄'s by as much, and narrowed the astatides' gaps by up to 0.9 eV.", "Astatine has no stable isotope, so this crystal is radioactive.", "The gap in r²SCAN+rVV10 is typically 20 to 30% too narrow, by our tests.", "With spin–orbit coupling a gap in r²SCAN+rVV10 is usually too narrow, so it needn't be nearer the real one than the gap without."], "structure": {"cell": {"a": 19.652, "b": 4.441, "c": 8.916, "beta": 103.41}, "sites": [["Ca", "4i", 0.1521, 0, 0.0801], ["Ca", "4i", 0.4976, 0, 0.7796], ["As", "2a", 0, 0, 0], ["At", "2c", 0, 0, 0.5], ["At", "4i", 0.3299, 0, 0.6565], ["At", "4i", 0.3303, 0, 0.175]], "relaxed_in": "r²SCAN+rVV10", "before_relaxation": {"source": "a guess, made by putting other elements into another crystal's structure, with its cell estimated from like compounds, by learned potentials and a fit to DFT's volumes", "space_group": "C2/m", "cell": {"a": 19.825, "b": 4.459, "c": 8.989, "beta": 103.27}, "sites": [["Ca", "4i", 0.1498, 0, 0.0726], ["Ca", "4i", 0.4955, 0, 0.784], ["As", "2a", 0, 0, 0], ["At", "2c", 0, 0, 0.5], ["At", "4i", 0.3291, 0, 0.6605], ["At", "4i", 0.3315, 0, 0.1831]]}}, "values": {"formation_energy_eV_per_atom": -1.573, "energy_above_hull_meV_per_atom": 10, "band_gap_eV": 2.34, "gap_is_direct": false, "least_direct_gap_eV": 2.43, "density_g_per_cm3": 5.64, "volume_Å3_per_atom": 37.85, "magnetic_order": "none", "formation_energy_with_spin_orbit_eV_per_atom": -1.46, "band_gap_with_spin_orbit_eV": 2.03, "least_direct_gap_with_spin_orbit_eV": 2.14, "dimensions_of_bonding": 3, "is_polar": false, "nearest_neighbours_Å": {"Ca–As": 2.91, "Ca–At": 3.19}, "neighbours": {"Ca1": "1 As at 2.91 Å and 5 At (2 at 3.19, 2 at 3.25 and 1 at 3.41 Å) [CaAsAt₅ octahedron, angles 83 to 96°]", "Ca2": "2 As at 2.96 Å and 4 At (1 at 3.22, 1 at 3.31 and 2 at 3.35 Å) [CaAs₂At₄ octahedron, angles 83 to 97°]", "As": "6 Ca (2 at 2.91 and 4 at 2.96 Å)", "At1": "4 Ca at 3.35 Å", "At2": "3 Ca (2 at 3.19 and 1 at 3.22 Å)", "At3": "4 Ca (2 at 3.25, 1 at 3.31 and 1 at 3.41 Å)"}, "shortest_distances_of_other_pairs_Å": {"Ca–Ca": 3.91}, "lowest_mixture_of_other_formulas": [{"formula": "Ca3AsAt3", "space_group": "I4_132", "share_of_atoms": 0.7, "formation_energy_eV_per_atom": -1.584, "structure_is_by_analogy": true}, {"formula": "CaAt2", "space_group": "P-3m1", "share_of_atoms": 0.3, "formation_energy_eV_per_atom": -1.583, "structure_is_by_analogy": true}], "energy_above_that_mixture_meV_per_atom": 10}, "notes_on_the_results": {"notes": ["The formation energy is relative to fcc Ca, grey As and solid At₂ (a calculated form, as the solid has never been made).", "The relaxed crystal is itself among the listed phases, one built by analogy with a form of Ca₄AsI₅.", "No moments survive from a start with parallel spins.", "The band gap is indirect, from Γ to the zone-boundary point k = (0.5, 0.5, 0). The least direct gap lies at the zone-boundary point k = (1, 0, 0). Here k is in the reciprocal axes of the conventional cell."]}, "run_times": {"relaxation_and_ground_state": ["The learned potential PET-MAD, first guess at the structure, which DFT may not use (10 atoms): 12 s on 4 vCPUs (AMD EPYC).", "Our DFT code, r²SCAN+rVV10 single point, 2 runs (10 atoms): 35 s (25 k-points) and 97 s (24 k-points, spin-polarised) on 4 vCPUs (Intel Xeon).", "Our DFT code, r²SCAN+rVV10 relaxation, 2 runs (10 atoms): 20 s (120 k-points, 2 steps) and 2.0 min (24 k-points, 18 steps) on 16 vCPUs.", "Our DFT code, r²SCAN+rVV10 single point with band energies (10 atoms, 24 k-points, bands at 64 k-points): 11 s on 16 vCPUs (AMD EPYC).", "Our DFT code, r²SCAN+rVV10 single point with band energies (10 atoms, 24 k-points, bands at 32 k-points): 58 s on 4 vCPUs (Intel Xeon).", "Our DFT code, r²SCAN+rVV10+SOC single point with band energies, 2 runs (10 atoms, 25 k-points): 70 s (bands at 10 k-points) and 17 min (with a search for the band edges over many further k-points) on 16 vCPUs (Intel Xeon).", "Together these used 5.8 vCPU-hours."]}}